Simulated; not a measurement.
{"material": "amorphous Si₆₈Sr₃₂ oxynitride with 14% N", "family": "silicate, aluminate and oxynitride glasses", "design": {"Al": 0, "Mg": 0, "Sr": 32, "La": 0, "Y": 0, "Sc": 0, "Ta": 0, "Ti": 0, "nitrogen": 14}, "nominal_atomic_percent": {"Si": 26.46, "Sr": 12.45, "O": 52.54, "N": 8.55}, "method": "One small cell of this glass, which a learned potential quenched from the melt. r²SCAN in the DFT code relaxed the atoms without spin, in a cell whose volume the potential had set, and HSE06 was run on the result. A gap lies between a cell's highest filled and lowest empty levels at Γ, so tail and defect states count. The formation energy is from the elements' crystals and O₂ and N₂ molecules, with no correction. The quench is many orders of magnitude faster than any real melt's, and the glass has no hydrogen or pores, so a deposited film may be denser or lighter. This composition may crystallise, unmix or lose nitrogen when it is really melted.", "check_against_measurements": "None of these values has been checked against measurements.", "atoms_in_the_cell": {"N": 8, "O": 42, "Si": 22, "Sr": 10}, "shows_crystalline_order": false, "formation_energy_ev_per_atom": -2.739, "r2scan_gap_ev": 3.442, "hse06_gap_ev": 4.351, "relaxation": {"converged": true, "steps": 7, "energy_change_ev": -0.172, "largest_force_left_ev_per_angstrom": 0.033}, "structure_from_the_learned_potential": {"cubic_cell_side_angstrom": 10.618, "positions_angstrom": {"N": [[9.051, 9.103, 6.755], [6.868, 2.509, 4.641], [7.106, 0.615, 6.908], [8.285, 0.048, 4.284], [3.045, 10.299, 4.219], [6.16, 3.147, 7.38], [4.834, 1.138, 8.699], [4.113, 3.9, 9.183]], "O": [[0.336, 10.432, 3.307], [3.401, 9.745, 9.838], [0.68, 10.246, 5.842], [5.784, 5.34, 4.703], [6.253, 2.712, 10.316], [6.636, 8.925, 5.645], [4.88, 7.181, 6.45], [8.937, 8.097, 9.421], [0.739, 8.58, 8.021], [10.616, 5.813, 4.476], [2.452, 0.644, 7.678], [9.519, 8.218, 3.876], [4.544, 7.784, 3.936], [2.327, 3.629, 7.047], [0.042, 6.803, 1.946], [2.291, 1.298, 10.259], [10.28, 0.392, 8.254], [2.02, 7.985, 3.247], [8.395, 5.947, 3.181], [2.245, 5.903, 8.407], [1.465, 3.787, 9.642], [3.833, 9.356, 1.855], [1.924, 8.062, 0.592], [8.942, 9.691, 1.723], [7.304, 7.152, 7.459], [4.383, 3.176, 3.873], [1.556, 1.832, 4.703], [7.02, 6.08, 0.862], [8.748, 1.818, 0.291], [8.771, 2.928, 6.517], [6.793, 1.254, 1.981], [9.046, 2.262, 2.867], [6.562, 4.134, 2.528], [3.144, 5.787, 4.987], [6.968, 0.215, 9.902], [0.454, 2.567, 1.104], [8.985, 4.298, 1.23], [4.644, 7.569, 0.145], [9.732, 6.41, 7.492], [5.817, 9.195, 8.145], [2.963, 3.126, 1.366], [2.489, 5.758, 1.808]], "Si": [[7.272, 2.318, 6.457], [3.405, 8.876, 3.428], [7.856, 10.009, 5.875], [5.348, 2.859, 8.818], [3.51, 8.635, 0.369], [9.504, 2.772, 1.395], [3.224, 0.56, 9.053], [2.667, 4.347, 8.462], [4.556, 6.482, 4.985], [1.674, 7.094, 1.944], [7.729, 5.145, 1.907], [6.212, 0.165, 8.353], [9.443, 9.747, 3.253], [6.088, 8.11, 6.938], [7.726, 1.495, 3.482], [10.596, 9.776, 7.264], [7.143, 1.504, 0.33], [5.849, 3.8, 4.0], [8.85, 7.741, 7.834], [9.847, 6.704, 3.397], [1.879, 2.781, 0.251], [1.441, 0.22, 4.493]], "Sr": [[2.026, 4.114, 3.653], [1.402, 6.851, 6.348], [10.48, 10.18, 10.453], [7.067, 8.377, 0.339], [4.62, 5.149, 0.665], [3.844, 1.898, 6.089], [8.32, 5.224, 5.909], [4.121, 1.254, 2.33], [0.329, 6.392, 9.692], [0.435, 2.195, 6.939]]}}, "structure_relaxed_by_dft": {"cubic_cell_side_angstrom": 10.618, "positions_angstrom": {"N": [[9.059, 9.097, 6.755], [6.876, 2.51, 4.638], [7.135, 0.62, 6.918], [8.291, 0.046, 4.286], [3.04, 10.281, 4.226], [6.17, 3.185, 7.368], [4.843, 1.145, 8.662], [4.099, 3.881, 9.195]], "O": [[0.33, 10.429, 3.327], [3.404, 9.744, 9.817], [0.7, 10.257, 5.874], [5.787, 5.327, 4.701], [6.246, 2.692, 10.315], [6.639, 8.933, 5.645], [4.896, 7.178, 6.435], [8.943, 8.09, 9.418], [0.725, 8.61, 8.075], [10.61, 5.843, 4.486], [2.416, 0.716, 7.737], [9.518, 8.237, 3.896], [4.554, 7.771, 3.901], [2.322, 3.68, 7.033], [0.025, 6.854, 1.943], [2.379, 1.313, 10.329], [10.234, 0.396, 8.26], [2.023, 7.983, 3.235], [8.397, 5.972, 3.146], [2.257, 5.911, 8.462], [1.461, 3.76, 9.627], [3.829, 9.354, 1.842], [1.918, 8.071, 0.578], [8.949, 9.677, 1.72], [7.314, 7.144, 7.463], [4.384, 3.179, 3.85], [1.575, 1.833, 4.698], [7.041, 6.03, 0.812], [8.734, 1.812, 0.277], [8.777, 2.934, 6.485], [6.789, 1.237, 1.976], [9.061, 2.218, 2.859], [6.566, 4.146, 2.53], [3.152, 5.805, 4.988], [6.964, 0.188, 9.912], [0.45, 2.551, 1.095], [8.99, 4.264, 1.255], [4.632, 7.559, 0.123], [9.75, 6.408, 7.495], [5.849, 9.185, 8.152], [2.929, 3.173, 1.396], [2.441, 5.761, 1.776]], "Si": [[7.281, 2.327, 6.474], [3.401, 8.865, 3.416], [7.867, 10.004, 5.881], [5.351, 2.875, 8.802], [3.504, 8.627, 0.353], [9.502, 2.731, 1.383], [3.232, 0.581, 9.071], [2.67, 4.354, 8.461], [4.566, 6.483, 4.967], [1.656, 7.107, 1.927], [7.735, 5.136, 1.895], [6.216, 0.164, 8.349], [9.445, 9.751, 3.243], [6.109, 8.105, 6.935], [7.723, 1.494, 3.487], [10.596, 9.791, 7.281], [7.139, 1.49, 0.32], [5.849, 3.795, 3.988], [8.863, 7.736, 7.832], [9.844, 6.727, 3.4], [1.883, 2.79, 0.258], [1.44, 0.224, 4.511]], "Sr": [[2.015, 4.14, 3.668], [1.448, 6.884, 6.389], [10.487, 10.02, 10.373], [7.054, 8.332, 0.32], [4.595, 5.159, 0.649], [3.814, 1.91, 6.124], [8.31, 5.228, 5.937], [4.035, 1.264, 2.305], [0.319, 6.352, 9.694], [0.423, 2.223, 7.01]]}}, "run_times": ["a learned potential's quench at 7 K/ps in LAMMPS, 4 melts to a run, 4 runs (398 to 401 atoms): 2,812 to 3,632 s each on 4 vCPUs (AMD EPYC).", "a learned potential's quench of 6 small cells in LAMMPS (77 atoms): 198 s on 4 vCPUs (AMD EPYC).", "r²SCAN relaxation, 6 runs (77 to 82 atoms): 27 to 88 s each on 16 vCPUs (AMD EPYC, Intel Xeon).", "r²SCAN single point, 6 runs (77 to 82 atoms): 5 to 9 s each on 16 vCPUs (AMD EPYC, Intel Xeon).", "HSE06 single point, 6 runs (77 to 82 atoms): 12 to 34 s each on 16 vCPUs (AMD EPYC, Intel Xeon)."]}